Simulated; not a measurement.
{"property": "local vibrational modes of a defect", "host": "α-Al₂O₃", "formula": "Al2O3", "defect": "C on a site of Al paired with a vacancy of Al", "symbol": "C_Al–v_Al", "charge": "+2", "space_group_of_the_host": "R-3c", "series": ["Local modes of C on a site of Al paired with another defect, in α-Al₂O₃", "Local modes of C_Al–v_Al in α-Al₂O₃, by charge", "Local modes of C_Al–v_Al(+2) across hosts"], "method": "Every value is calculated by DFT, and not measured, in the plane-wave PAW program VASP 6.6.1, and is in the meta-GGA r²SCAN unless it's under another method's name. The cell has 80 sites, on the lattice of r²SCAN in our DFT code, with one mean-value k-point, a cutoff of 500 eV and the PAW files Al, C_GW_new and O_GW_new. Its charge has a uniform background, and its forces no correction for that. Each run began with a rough one in PBEsol, from neutral atoms, whose mismatch in charge can set off a BRMIX warning there. The form and spin that it starts from were the lowest at this charge in HSE06, in a search of many sites, shapes and spins in our DFT code, on an earlier build, in which this charge is stable for some Fermi levels. That leaves out states whose carrier spreads into the host's bands. Such a search misses a lower form in about 4% of cases. r²SCAN relaxed that start, and moved the light atom (C#1) by ±0.02 Å along three axes. The other force constants began as the perfect supercell's in r²SCAN, with guessed springs for new bonds. Those that a local mode needs were then calculated, by further moves along it, until at least 95% of it lay along calculated moves. That analysis is by our own code. To compare methods, the screened hybrid HSE06 and the GGAs PBEsol and RPBE were each set to relax the defect in that cell, and to move it there along the highest of those modes, up to three (only the highest of a degenerate set), allowing for a small change in their shape. All keep that one lattice. Each method's own would change its values. There is no dispersion term, spin–orbit coupling, temperature or zero-point expansion of the lattice.", "lab_check": "For modes of heavier atoms, r²SCAN passed a check against 45 measured lines in semiconductors, with none in an oxide. It found no mode for one. Its harmonic values of the rest were 2.0% off on average and 9% at worst, and its changes between defects in one host were 8% off, with the right sign in 269 of the 270 that were over 3%. HSE06 was about 2% off, and PBEsol and RPBE 3 to 4% too low. Over both H and heavier atoms, 45 isotope shifts were 4.6% off. Most of the measured lines were read in abstracts, reviews and tables, and no mode in a gap of the host's bands was among them.", "known_error": "In 95 defects in oxides, nitrides and other crystals with wide gaps, a cell of about twice this size changed local modes by 0.5% on average and 2.6% at most, but for one that relaxed otherwise. A 2×2×2 k-mesh changed those of about 120 defects by 0.2% on average and 3% at most. Harder PAW files at 950 eV changed 115 defects' modes by 0.5% on average and 7% at most. Moving every atom changed three defects' by at most 0.2%. A mode near a band's edge can count as local in one cell and not in another, and one can be missed if it's weakly localised, above all in a gap, or if it lies mostly on a displaced neighbour. Under 1,000 cm⁻¹ HSE06's values, which come from its forces, are now and then rough. ", "definitions": "A local mode here lies outside the perfect crystal's phonon bands (over 1% above their top, or in a gap and 2.5% clear of them), and has at least 30% of its kinetic energy on the light atoms and their neighbours. The defect's other atoms may have modes of their own, which are given apart, and only where they were calculated and lie over 2% above the bands. The point group is that of the atoms within about 3 Å of the defect, to 0.05 Å. Modes that it makes degenerate are given as one, at their mean, since the cell's shape and its k-points can split them, and can lower the point group too. Wavenumbers are harmonic unless they're called anharmonic, and are for each element's commonest isotope. Whether a mode shows in infrared absorption or Raman scattering isn't calculated. A light atom's force constants and own wavenumbers are with every other atom held, along its three principal axes, and aren't lines of a spectrum. Its quartiles are those of the wavenumbers among which its kinetic energy along that axis is shared once all atoms move. Inside the host's bands these are rough, since they rest mostly on the perfect crystal's force constants, and are no sharp lines. A small v is a vacancy.", "notes": ["In the search another spin lay within about 0.1 eV, so its spin is undecided.", "In r²SCAN an empty level lies only 0.20 eV above a filled one of the same spin, which can soften its modes too much."], "structure_in_r²SCAN": {"shape": "One Al lies between the sites, with 6 O at 1.90 to 1.93 Å. One C lies between the sites, with 3 O at 1.29 Å. A 6-fold site of Al is empty, 1.94 Å from the Al and 1.37 Å from the C. A 6-fold site of Al is empty, 4.59 Å from the Al and 1.28 Å from the C. A 6-fold site of Al is empty, 1.90 Å from the Al and 5.22 Å from the C. Those two atoms are 3.31 Å apart.", "point_group": "C1, but within 0.15 Å of C3", "atoms_Å": {"C#1": "0.000 0.000 0.000", "O#2": "-1.288 0.000 0.005", "O#3": "0.647 1.117 0.001", "O#4": "0.647 -1.116 -0.003", "Al#5": "0.006 0.000 3.312", "O#6": "-1.000 1.572 -2.162", "O#7": "-0.853 -1.661 -2.171", "O#8": "1.898 0.085 -2.172", "O#9": "3.856 1.351 -2.094"}, "largest_force_left_eV/Å": 0.01}, "electrons_in_r²SCAN": {"net_spin_μB": 4, "moments_in_the_atoms'_spheres_μB": {"O#6": 0.46, "O#7": 0.52, "O#8": 0.6, "O#9": 0.16}, "least_gap_within_one_spin_at_the_k_point_eV": 0.2, "energies_of_other_net_spins_above_it_unrelaxed_eV": {"2 μB": 0.14, "6 μB": 5.45}}, "top_of_the_host's_phonon_bands_in_r²SCAN": "877 cm⁻¹, from the force constants of a perfect cell of 190 sites. Those lack the long-range field of the longest longitudinal optical waves, which may lie higher, or in a gap. Without that field a gap among the optical bands can also close, and a mode in it then isn't listed.", "local_modes": [{"r²SCAN_wavenumber_cm⁻¹": 1471, "degeneracy": 1, "lies": "68% above the host's phonon bands", "shares_of_its_kinetic_energy": {"C#1": 0.74, "O#2": 0.16, "O#4": 0.06, "O#3": 0.03}, "moves_for_a_longest_of_1": {"C#1": "0.99 -0.13 -0.01", "O#2": "-0.40 0.01 0.00", "O#3": "-0.14 -0.09 0.01", "O#4": "-0.17 0.18 -0.01"}, "changes_of_bonds_with_those_moves": {"C#1–O#2": 1.39, "C#1–O#4": -0.85, "C#1–O#3": -0.53}, "direction_of_C#1's_move": "90° from the c axis", "isotopes_in_r²SCAN": [{"change": "¹³C in place of ¹²C at C#1", "wavenumber_cm⁻¹": 1428, "shift_cm⁻¹": -42.5}, {"change": "¹⁸O in place of ¹⁶O at O#2", "wavenumber_cm⁻¹": 1458, "shift_cm⁻¹": -13.2}], "by_method_cm⁻¹": {"r²SCAN": 1471, "HSE06": 1507, "PBEsol": 1468, "RPBE": 1455}, "methods'_range_as_%_of_their_mean": 3.5}, {"r²SCAN_wavenumber_cm⁻¹": 1461, "degeneracy": 1, "lies": "67% above the host's phonon bands", "shares_of_its_kinetic_energy": {"C#1": 0.74, "O#3": 0.13, "O#4": 0.1}, "moves_for_a_longest_of_1": {"C#1": "-0.13 -0.99 0.00", "O#2": "0.05 0.08 -0.01", "O#3": "0.16 0.33 0.00", "O#4": "-0.12 0.30 0.01"}, "changes_of_bonds_with_those_moves": {"C#1–O#2": -0.19, "C#1–O#4": -1.11, "C#1–O#3": 1.29}, "direction_of_C#1's_move": "90° from the c axis", "isotopes_in_r²SCAN": [{"change": "¹³C in place of ¹²C at C#1", "wavenumber_cm⁻¹": 1419, "shift_cm⁻¹": -42.2}], "by_method_cm⁻¹": {"r²SCAN": 1461, "HSE06": 1505, "PBEsol": 1463, "RPBE": 1450}, "methods'_range_as_%_of_their_mean": 3.7}, {"r²SCAN_wavenumber_cm⁻¹": 1092, "degeneracy": 1, "lies": "25% above the host's phonon bands", "motion": "It's mostly a motion of other atoms, with under a tenth of its kinetic energy on C#1.", "shares_of_its_kinetic_energy": {"O#3": 0.33, "O#4": 0.33, "O#2": 0.33}, "moves_for_a_longest_of_1": {"O#2": "-0.99 0.01 0.00", "O#3": "0.51 0.86 -0.01", "O#4": "0.49 -0.87 -0.01"}, "changes_of_bonds_with_those_moves": {"C#1–O#2": 0.98, "C#1–O#4": 1.0, "C#1–O#3": 1.01}, "by_method_cm⁻¹": {"r²SCAN": 1092, "HSE06": 1120, "PBEsol": 1082, "RPBE": 1078}, "methods'_range_as_%_of_their_mean": 3.8}], "light_atoms_in_r²SCAN": [{"atom": "C#1", "neighbours_Å": {"O#2": 1.288, "O#4": 1.291, "O#3": 1.291}, "principal_axes": [{"axis": "-0.99 0.10 0.01", "force_constant_eV/Å²": 73.0, "own_wavenumber_cm⁻¹": 1286, "quartiles_cm⁻¹": [840, 1470, 1470]}, {"axis": "-0.10 -0.99 0.00", "force_constant_eV/Å²": 72.1, "own_wavenumber_cm⁻¹": 1278, "quartiles_cm⁻¹": [840, 1460, 1460]}, {"axis": "0.01 0.00 1.00", "force_constant_eV/Å²": 22.5, "own_wavenumber_cm⁻¹": 714, "quartiles_cm⁻¹": [590, 790, 830]}]}], "bonds_by_method_Å": {"mean from C#1 to O#2, O#4 and O#3": {"r²SCAN": 1.29, "HSE06": 1.284, "PBEsol": 1.293, "RPBE": 1.296}}, "host_crystal": {"primitive_cell_Å": ["-4.7596 0.0000 0.0000", "2.3798 -4.1219 0.0000", "-2.3798 1.3740 4.3321"], "supercell_matrices": {"80 sites": [[-2, -2, 0], [-2, 0, 0], [0, 0, -2]]}}, "run_times": ["r²SCAN relaxation, force constants and local modes, in VASP, in the small cell (79 atoms): 2,181 s on 16 vCPUs (AMD EPYC).", "HSE06 relaxation and displacements, in VASP, in the small cell (79 atoms): 4,239 s on 32 vCPUs (Intel Xeon).", "PBEsol relaxation and displacements, in VASP, in the small cell (79 atoms): 790 s on 16 vCPUs (AMD EPYC).", "RPBE relaxation and displacements, in VASP, in the small cell (79 atoms): 932 s on 16 vCPUs (AMD EPYC).", "r²SCAN single point at another spin, in VASP, in the small cell, 2 runs (79 atoms): 177 to 210 s each on 16 vCPUs (AMD EPYC, Intel Xeon)."]}